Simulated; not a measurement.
{"material": "R3m MoS₂(0001) on I4₁/amd ScVO₄(101)", "family": "junctions of semiconductors and insulators", "design": {"substrate": "ScVO4", "film": "MoS2 R3m", "fit": 1}, "method": "One abrupt interface between two stoichiometric slabs in vacuum, at 0 K, with the film strained to the substrate. Indices are on the axes of each space group's standard setting. Each crystal was relaxed beforehand in r²SCAN+rVV10 in VASP. The learned potential PET-MAD ranked its faces and endings, and with D3 chose the arrangement, and but for magnetic metals and some other magnets set the film's thinning and inner displacements and each slab's far face, which DFT holds as they are. r²SCAN+rVV10 in our DFT code (PAW, 480 eV, dipole correction) relaxed up to 6 Å on each side of the interface, and the same atoms of each slab alone, for up to three pairs of endings. The values are those of the pair with the highest work of separation less the cost of its two cuts, which is the potential's less what the bare slabs gain in DFT. Band edges are those of the unstrained bulk crystals in HSE06, plus any spin–orbit shift from r²SCAN in VASP, lined up by the atoms' potentials in each slab's middle, and followed to the interface along any field there.", "check_against_measurements": {"summary": "The valence offsets were compared with published measurements on 103 pairs, whatever face was measured, and the conduction offsets on 40, many of them derived from measured gaps. They were 0.91 and 0.93 eV off (root mean square). Half of the valence offsets were within 0.38 eV, but 19 missed by over 1 eV, and the worst by 3.9 eV. Sorted afterwards, those with a face that is said to be made neutral by a partly filled plane, or with a warning of a field, did no better than predicting no change, and those with a gap of over 6 eV were about 1.2 eV off. The work and the dipole are unchecked. About a fifth of the library was added after this comparison: most of its magnets, ordered alloys and semimetals, every crystal of over 24 atoms, and those with Pr, Nd or a noble gas.", "properties": {"valence offset": {"bar": "missed, with a mean error in a change of 0.92 eV, against a bar of 0.35 and 1.76 for predicting no change", "least_change_taken_as_resolved": "0.95 eV"}, "conduction offset": {"bar": "missed, with a mean error in a change of 0.70 eV, against a bar of 0.35 and 1.42 for predicting no change", "least_change_taken_as_resolved": "0.95 eV"}}}, "known_limit": "Our DFT code often warns that a k-mesh, which is shifted off Γ, lacks the crystal's symmetry. For 107 bulk crystals with that warning, the HSE06 gaps were within 0.1 eV of VASP's. Its effect on the slabs is untested.", "warnings": ["Nothing tests how far the two crystals would react in time, or whether this interface could be grown. Other faces, endings or oxygen contents can give very different values."], "substrate": {"formula": "ScVO4", "space_group": "I4_1/amd", "lattice_lengths_A": [6.775, 6.775, 6.118], "face": "(101)", "cells_in_the_ending": 1, "outer_planes_before_relaxing": "Sc, O₃ at 0.4 Å, VO at 1.1 Å, VO at 2.3 Å", "on_the_relaxed_bare_face": "each element's outermost atom lies at a depth of 0.0 Å for O, 0.2 Å for Sc and 0.8 Å for V", "hse06_gap_eV": 4.14, "r2scan_rvv10_gap_without_spin_orbit_coupling_eV": 2.99, "spin_orbit_coupling_included": false, "bare_ionisation_energy_eV": 7.4, "bare_electron_affinity_eV": 3.26}, "film": {"formula": "MoS2", "space_group": "R3m", "lattice_lengths_A": [3.178, 3.178, 18.608], "face": "(0001)", "cells_in_the_ending": 1, "outer_planes_before_relaxing": "S, Mo at 1.6 Å", "on_the_relaxed_bare_face": "each element's outermost atom lies at a depth of 0.0 Å for S and 1.5 Å for Mo", "note": "The lattice lengths are the unstrained crystal's, and the bare levels the strained film's.", "hse06_gap_eV": 1.41, "r2scan_rvv10_gap_without_spin_orbit_coupling_eV": 1.02, "spin_orbit_coupling_included": true, "bare_ionisation_energy_eV": 5.75, "bare_electron_affinity_eV": 4.34}, "fit": "7 cells of MoS₂(0001) on 2 of ScVO₄(101), with [10-10] along [1-1-1], in 61.8 Å² and 180 atoms; the film is strained by +4.0% and −2.8% in the plane and +0.2% along its normal", "values": {"valence_offset_eV": 1.58, "conduction_offset_eV": -1.15, "work_of_separation_J_per_m2": 0.4, "shortest_distance_across_A": 2.95, "interface_dipole_eV": -0.07, "alignment": "straddling (type I), with the lower conduction edge in MoS₂ and the higher valence edge in MoS₂"}, "standard_errors": {}, "definitions": {"valence_offset_eV": "The film's valence edge less the substrate's.", "conduction_offset_eV": "The film's conduction edge less the substrate's.", "work_of_separation_J_per_m2": "The energy to part the interface into two relaxed slabs, with the film still strained.", "shortest_distance_across_A": "The shortest distance between an atom of the substrate and one of the film.", "interface_dipole_eV": "How far joining raises the film's levels against the substrate's, from where a common vacuum level puts them."}, "search": ["the learned potential PET-MAD, with D3's dispersion, relaxed 32 placings, and has a work of separation of 0.48 J/m² for this one", "ScVO₄ ends, before relaxing and in one cell of its face, in Sc, O₃ at 0.4 Å, VO at 1.1 Å, VO at 2.3 Å", "MoS₂ ends, before relaxing and in one cell of its face, in S, Mo at 1.6 Å"], "other_endings": [], "bonding": "shortest distance across 2.95 Å (S–O, the film's atom first); contacts within 1.17 times their covalent radii and 0.7 Å of both atoms' shortest: S–Sc 3.2 per nm² at 2.96–3.02 Å", "structure": {"cell_A": [[5.684, 0.0, 0.0], [-2.392, 10.88, 0.0], [0.0, 0.0, 56.0]], "symbols": "Sc O O O O V V O O O O Sc Sc O O O O V V O O O O Sc Sc O O O O V V O O O O Sc Sc O O O O V V O O O O Sc Sc O O O O V V O O O O Sc Sc O O O O V V O O O O Sc Sc O O O O V V O O O O Sc Sc O O O O V V O O O O Sc S Mo S S Mo S S Mo S S Mo S S Mo S S Mo S S Mo S S Mo S S Mo S S Mo S S Mo S S Mo S S Mo S S Mo S S Mo S S Mo S S Mo S S Mo S S Mo S S Mo S S Mo S S Mo S S Mo S S Mo S S Mo S S Mo S S Mo S S Mo S", "substrate_atoms": 96, "positions_from_the_learned_potential_A": [[1.3, 0.97, 7.8], [-0.12, 2.42, 7.56], [3.92, 4.63, 7.56], [1.24, 5.14, 8.07], [2.87, 2.13, 8.26], [4.25, 3.16, 8.33], [1.34, 5.21, 9.72], [1.1, 0.82, 9.81], [4.39, 3.26, 10.06], [3.98, 0.38, 10.47], [1.52, 3.7, 10.47], [2.61, 1.94, 10.78], [-0.32, 3.98, 11.89], [2.27, 0.04, 12.26], [0.7, 2.16, 12.26], [3.55, 2.64, 12.49], [1.18, 5.09, 12.97], [0.9, 0.67, 13.04], [3.74, 2.78, 14.18], [-0.57, 3.79, 14.24], [1.09, 0.81, 14.73], [2.37, 3.39, 14.99], [3.93, 1.29, 14.99], [0.9, 4.89, 15.31], [2.1, 1.56, 16.45], [0.62, 3.05, 16.77], [-0.94, 5.15, 16.77], [0.26, 0.19, 17.03], [3.57, 2.65, 17.51], [-0.75, 3.67, 17.58], [0.45, 0.33, 18.72], [1.82, 1.35, 18.78], [-0.58, 3.79, 19.28], [4.76, 0.95, 19.5], [2.27, 4.28, 19.5], [3.31, 2.46, 19.88], [0.41, 4.51, 20.97], [3.04, 0.61, 21.3], [1.48, 2.73, 21.32], [4.29, 3.19, 21.65], [0.24, 0.19, 21.96], [1.65, 1.21, 22.07], [4.44, 3.3, 23.37], [0.14, 4.34, 23.45], [1.76, 1.26, 23.73], [3.1, 3.98, 24.13], [4.75, 1.82, 24.12], [0.01, 0.02, 24.0], [2.95, 6.41, 7.8], [1.53, 7.86, 7.56], [-0.12, 10.07, 7.56], [2.88, 10.58, 8.07], [-1.17, 7.57, 8.26], [0.21, 8.6, 8.33], [2.98, 10.65, 9.72], [2.74, 6.26, 9.81], [0.35, 8.7, 10.06], [-0.06, 5.82, 10.47], [3.16, 9.14, 10.47], [-1.43, 7.38, 10.78], [1.33, 9.42, 11.89], [3.92, 5.48, 12.26], [2.35, 7.6, 12.26], [-0.49, 8.08, 12.49], [2.82, 10.53, 12.97], [2.55, 6.11, 13.04], [-0.3, 8.22, 14.18], [1.07, 9.23, 14.24], [2.74, 6.25, 14.73], [-1.66, 8.83, 14.99], [-0.1, 6.73, 14.99], [2.55, 10.33, 15.31], [3.74, 7.0, 16.45], [2.27, 8.49, 16.77], [0.71, 10.59, 16.77], [1.9, 5.63, 17.03], [-0.47, 8.09, 17.51], [0.9, 9.11, 17.58], [2.1, 5.77, 18.72], [3.46, 6.79, 18.78], [1.06, 9.23, 19.28], [0.72, 6.4, 19.49], [-1.76, 9.72, 19.5], [-0.72, 7.9, 19.88], [2.05, 9.95, 20.95], [-0.98, 6.07, 21.28], [3.14, 8.2, 21.32], [0.29, 8.61, 21.66], [1.92, 5.64, 21.95], [3.32, 6.67, 22.06], [0.38, 8.72, 23.39], [1.71, 9.79, 23.54], [3.43, 6.72, 23.72], [-1.02, 9.38, 24.09], [0.73, 7.25, 24.16], [1.71, 5.46, 24.0], [-0.7, 3.81, 48.44], [3.1, 3.8, 46.89], [-0.7, 3.81, 45.34], [0.36, 5.3, 42.31], [4.17, 5.29, 40.76], [0.36, 5.3, 39.21], [4.15, 5.3, 36.09], [-0.64, 3.74, 34.54], [4.15, 5.3, 32.99], [-0.6, 3.68, 29.97], [3.21, 3.67, 28.41], [-0.59, 3.69, 26.87], [4.86, 0.7, 48.44], [2.97, 0.69, 46.89], [4.85, 0.7, 45.34], [0.24, 2.2, 42.31], [4.04, 2.18, 40.76], [0.23, 2.2, 39.21], [4.02, 2.2, 36.09], [4.92, 0.63, 34.54], [4.02, 2.2, 32.99], [4.97, 0.59, 29.97], [3.08, 0.57, 28.43], [4.98, 0.56, 26.89], [2.08, 2.26, 48.44], [0.2, 2.24, 46.89], [2.08, 2.26, 45.34], [3.14, 3.75, 42.31], [1.26, 3.74, 40.76], [3.14, 3.75, 39.21], [1.25, 3.75, 36.09], [2.14, 2.18, 34.54], [1.25, 3.75, 32.99], [2.19, 2.14, 29.98], [0.32, 2.13, 28.42], [2.2, 2.13, 26.86], [2.34, 8.47, 48.44], [0.45, 8.46, 46.89], [2.33, 8.47, 45.34], [3.4, 9.97, 42.31], [1.52, 9.95, 40.76], [3.4, 9.97, 39.21], [1.5, 9.97, 36.09], [2.4, 8.4, 34.54], [1.5, 9.97, 32.99], [2.44, 8.35, 30.0], [0.56, 8.33, 28.45], [2.45, 8.36, 26.89], [-0.44, 10.03, 48.44], [3.36, 10.02, 46.89], [-0.44, 10.03, 45.34], [3.01, 0.64, 42.31], [1.13, 0.63, 40.76], [3.01, 0.64, 39.21], [1.12, 0.64, 36.09], [-0.38, 9.95, 34.54], [1.12, 0.64, 32.99], [-0.32, 9.91, 30.0], [3.48, 9.88, 28.45], [-0.32, 9.91, 26.91], [2.21, 5.37, 48.44], [0.33, 5.35, 46.89], [2.21, 5.36, 45.34], [3.27, 6.86, 42.31], [1.39, 6.85, 40.76], [3.27, 6.86, 39.21], [1.38, 6.86, 36.09], [2.27, 5.29, 34.54], [1.37, 6.86, 32.99], [2.3, 5.24, 29.97], [0.4, 5.23, 28.44], [2.29, 5.26, 26.89], [-0.57, 6.92, 48.44], [3.23, 6.91, 46.89], [-0.57, 6.92, 45.34], [0.49, 8.41, 42.31], [-1.39, 8.4, 40.76], [0.49, 8.41, 39.21], [-1.4, 8.41, 36.09], [-0.51, 6.85, 34.54], [-1.4, 8.41, 32.99], [-0.48, 6.8, 29.99], [3.33, 6.79, 28.44], [-0.49, 6.8, 26.89]], "relaxed_positions_A": [[1.3, 0.97, 7.8], [-0.12, 2.42, 7.56], [3.92, 4.63, 7.56], [1.24, 5.14, 8.07], [2.87, 2.13, 8.26], [4.25, 3.16, 8.33], [1.34, 5.21, 9.72], [1.1, 0.82, 9.81], [4.39, 3.26, 10.06], [3.98, 0.38, 10.47], [1.52, 3.7, 10.47], [2.61, 1.94, 10.78], [-0.32, 3.98, 11.89], [2.27, 0.04, 12.26], [0.7, 2.16, 12.26], [3.55, 2.64, 12.49], [1.18, 5.09, 12.97], [0.9, 0.67, 13.04], [3.74, 2.78, 14.18], [-0.57, 3.79, 14.24], [1.09, 0.81, 14.73], [2.37, 3.39, 14.99], [3.93, 1.29, 14.99], [0.9, 4.89, 15.31], [2.1, 1.56, 16.45], [0.62, 3.05, 16.77], [-0.94, 5.15, 16.77], [0.26, 0.19, 17.03], [3.57, 2.65, 17.51], [-0.75, 3.67, 17.58], [0.45, 0.33, 18.72], [1.82, 1.35, 18.78], [-0.58, 3.79, 19.28], [4.75, 0.95, 19.5], [2.28, 4.28, 19.5], [3.31, 2.46, 19.88], [0.4, 4.51, 20.96], [3.04, 0.6, 21.3], [1.48, 2.73, 21.32], [4.29, 3.19, 21.66], [0.23, 0.19, 21.96], [1.65, 1.21, 22.07], [4.43, 3.3, 23.38], [0.12, 4.34, 23.47], [1.75, 1.25, 23.72], [3.08, 3.97, 24.13], [4.74, 1.82, 24.12], [0.01, 0.02, 23.99], [2.95, 6.41, 7.8], [1.53, 7.86, 7.56], [-0.12, 10.07, 7.56], [2.88, 10.58, 8.07], [-1.17, 7.57, 8.26], [0.21, 8.6, 8.33], [2.98, 10.65, 9.72], [2.74, 6.26, 9.81], [0.35, 8.7, 10.06], [-0.06, 5.82, 10.47], [3.16, 9.14, 10.47], [-1.43, 7.38, 10.78], [1.33, 9.42, 11.89], [3.92, 5.48, 12.26], [2.35, 7.6, 12.26], [-0.49, 8.08, 12.49], [2.82, 10.53, 12.97], [2.55, 6.11, 13.04], [-0.3, 8.22, 14.18], [1.07, 9.23, 14.24], [2.74, 6.25, 14.73], [-1.66, 8.83, 14.99], [-0.1, 6.73, 14.99], [2.55, 10.33, 15.31], [3.74, 7.0, 16.45], [2.27, 8.49, 16.77], [0.71, 10.59, 16.77], [1.9, 5.63, 17.03], [-0.47, 8.09, 17.51], [0.9, 9.11, 17.58], [2.1, 5.77, 18.72], [3.46, 6.79, 18.78], [1.06, 9.23, 19.28], [0.72, 6.39, 19.49], [-1.76, 9.72, 19.5], [-0.72, 7.9, 19.88], [2.04, 9.95, 20.94], [-0.98, 6.06, 21.29], [3.14, 8.2, 21.33], [0.29, 8.61, 21.67], [1.91, 5.64, 21.95], [3.31, 6.67, 22.06], [0.37, 8.71, 23.39], [1.7, 9.79, 23.56], [3.42, 6.71, 23.72], [-1.03, 9.37, 24.09], [0.73, 7.24, 24.16], [1.7, 5.46, 23.99], [-0.72, 3.82, 48.49], [3.08, 3.8, 46.94], [-0.72, 3.82, 45.39], [0.35, 5.31, 42.36], [4.15, 5.3, 40.81], [0.34, 5.31, 39.26], [4.13, 5.31, 36.15], [-0.65, 3.74, 34.6], [4.13, 5.31, 33.05], [-0.6, 3.69, 29.96], [3.21, 3.67, 28.4], [-0.59, 3.7, 26.86], [4.84, 0.71, 48.49], [2.96, 0.7, 46.94], [4.84, 0.71, 45.39], [0.22, 2.2, 42.36], [4.02, 2.19, 40.81], [0.22, 2.2, 39.26], [4.01, 2.2, 36.15], [4.9, 0.63, 34.6], [4.01, 2.2, 33.05], [4.98, 0.6, 29.96], [3.09, 0.57, 28.42], [4.99, 0.56, 26.88], [2.06, 2.26, 48.49], [0.18, 2.25, 46.94], [2.06, 2.26, 45.39], [3.12, 3.76, 42.36], [1.24, 3.74, 40.81], [3.12, 3.76, 39.26], [1.23, 3.76, 36.15], [2.12, 2.19, 34.6], [1.23, 3.76, 33.05], [2.19, 2.15, 29.96], [0.32, 2.13, 28.41], [2.2, 2.13, 26.85], [2.32, 8.48, 48.49], [0.44, 8.47, 46.94], [2.32, 8.48, 45.39], [3.38, 9.97, 42.36], [1.5, 9.96, 40.81], [3.38, 9.97, 39.26], [1.49, 9.97, 36.15], [2.38, 8.41, 34.6], [1.48, 9.97, 33.05], [2.45, 8.35, 29.99], [0.57, 8.34, 28.44], [2.45, 8.36, 26.88], [-0.46, 10.04, 48.49], [3.34, 10.02, 46.94], [-0.46, 10.03, 45.39], [2.99, 0.65, 42.36], [1.11, 0.63, 40.81], [2.99, 0.65, 39.26], [1.1, 0.65, 36.15], [-0.4, 9.96, 34.6], [1.1, 0.65, 33.05], [-0.32, 9.92, 29.99], [3.49, 9.89, 28.44], [-0.31, 9.91, 26.9], [2.19, 5.37, 48.49], [0.31, 5.36, 46.94], [2.19, 5.37, 45.39], [3.25, 6.87, 42.36], [1.37, 6.85, 40.81], [3.25, 6.87, 39.26], [1.36, 6.87, 36.15], [2.25, 5.3, 34.6], [1.36, 6.87, 33.05], [2.31, 5.24, 29.96], [0.42, 5.24, 28.43], [2.29, 5.27, 26.88], [-0.59, 6.93, 48.49], [3.21, 6.91, 46.94], [-0.59, 6.93, 45.39], [0.47, 8.42, 42.36], [-1.41, 8.41, 40.81], [0.47, 8.42, 39.26], [-1.42, 8.42, 36.15], [-0.52, 6.85, 34.6], [-1.42, 8.42, 33.05], [-0.47, 6.8, 29.98], [3.34, 6.8, 28.43], [-0.48, 6.82, 26.88]], "largest_force_eV_per_A": 0.068}, "run_times": ["structure search with the learned potential PET-MAD and D3 (180 atoms): 292 s on 16 vCPUs (Intel Xeon).", "r²SCAN+rVV10 potentials and edges of a bulk crystal in our DFT code, 2 runs (3 to 12 atoms): 7 to 9 s each on 16 vCPUs (AMD EPYC).", "HSE06 band edges of a bulk crystal in our DFT code, 2 runs (3 to 12 atoms): 10 to 17 s each on 16 vCPUs (AMD EPYC).", "r²SCAN+rVV10 relaxation of a slab in our DFT code, 3 runs (84 to 180 atoms): 59 to 401 s each on 16 vCPUs (AMD EPYC).", "r²SCAN+rVV10 single point of a slab in our DFT code, 3 runs (84 to 180 atoms): 149 to 294 s each on 16 vCPUs (Intel Xeon)."]}